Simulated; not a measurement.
{"material": "Cmcm NiB(111) on I4₁/a SrAu₂O₄(100)", "family": "metals on semiconductors and insulators", "design": {"substrate": "SrAu2O4", "film": "NiB", "fit": 1}, "method": "One abrupt interface between two stoichiometric slabs in vacuum, at 0 K, with the film strained to the substrate. Indices are on the axes of each space group's standard setting. Each crystal was relaxed beforehand in r²SCAN+rVV10 in VASP. The learned potential PET-MAD ranked its faces and endings, and with D3 chose the arrangement, and but for magnetic metals and some other magnets set the film's thinning and inner displacements and each slab's far face, which DFT holds as they are. r²SCAN+rVV10 in our DFT code (PAW, 480 eV, dipole correction) relaxed up to 6 Å on each side of the interface, and the same atoms of each slab alone, for up to three pairs of endings. The values are those of the pair with the highest work of separation less the cost of its two cuts, which is the potential's less what the bare slabs gain in DFT. Band edges are those of the unstrained bulk crystals in HSE06, plus any spin–orbit shift from r²SCAN in VASP, lined up by the atoms' potentials in each slab's middle, and followed to the interface along any field there.", "check_against_measurements": {"summary": "The barriers were compared with published measurements on 249 pairs, whatever face was measured and with a pair's two barriers related by its measured gap, and were 0.45 eV off for electrons and 0.53 for holes (root mean square), with the largest misses on wide gaps. Their differences between two substrates under one metal beat predicting none, though for electrons only narrowly without the gaps of over 5 eV, but those between two metals on one substrate didn't: they were 0.44 eV off against 0.38, though 70% of those measured at 0.2 eV or more had the right sign. The works were compared with those of 62 pairs, mostly from liquid drops on ceramics or glass and then raised by 28% (the median by which the solid metals' calculated surface energies exceed their liquids' measured surface tensions), and were 0.76 J/m² too high on average, most of all on nitrides, SiC and diamond, and their differences were worse than predicting none (1.04 against 0.54 J/m²). The dipole is unchecked. Where two metals' barriers were calculated to differ by 0.65 eV or more, the measured difference was typically a third of that, so a ranking of metals is the calculation's, and may not hold in real contacts. The 25 electron barriers that were calculated at 0.6 eV or less, with 1.5 eV or more for holes, were 0.5 eV too low on average. About a fifth of the library was added after this comparison: most of its magnets, ordered alloys and semimetals, every crystal of over 24 atoms, and those with Pr, Nd or a noble gas. Eleven electron barriers with those metals, seven of them Cr's, were then 0.77 eV off, or 0.43 without Cr on BN, which was 2.2 eV too low. Three more were stopped unfinished.", "properties": {"electron barrier": {"bar": "missed, with an error in a change of substrate of 0.63 eV, against a bar of 0.40 and 1.31 for predicting no change", "least_change_taken_as_resolved": "0.65 eV"}, "hole barrier": {"bar": "missed, with an error in a change of substrate of 0.80 eV, against a bar of 0.40 and 1.71 for predicting no change", "least_change_taken_as_resolved": "0.8 eV"}}, "failed": {"a barrier's change between two metals on one substrate": "an error of 0.44 eV, against a bar of 0.40 and 0.38 for predicting no change", "work of separation": "an error in a change of 1.04 J/m², against a bar of 0.45 and 0.54 for predicting no change"}}, "known_limit": "Against measurements of liquid metals on crystals with a gap, this method's works of separation did worse than predicting no change. They are those of ideal, clean faces, and can be many times the measured ones, above all on diamond, SiC and nitrides. Our DFT code often warns that a k-mesh, which is shifted off Γ, lacks the crystal's symmetry. For 107 bulk crystals with that warning, the HSE06 gaps were within 0.1 eV of VASP's. Its effect on the slabs is untested.", "warnings": ["Nothing tests how far the two crystals would react in time, or whether this interface could be grown. Other faces, endings or oxygen contents can give very different values."], "caution": "Some of these results are doubtful; see the notes after them.", "substrate": {"formula": "SrAu2O4", "space_group": "I4_1/a", "lattice_lengths_A": [6.176, 6.176, 10.201], "face": "(100)", "cells_in_the_ending": 1, "outer_planes_before_relaxing": "AuO, O at 0.4 Å, O₂ at 0.8 Å, Sr₂Au₂ at 1.7 Å (the cut goes through a plane of Au₂O₂, and leaves it partly filled, with AuO)", "on_the_relaxed_bare_face": "each element's outermost atom lies at a depth of 0.0 Å for O, 0.3 Å for Au and 1.7 Å for Sr", "hse06_gap_eV": 3.13, "r2scan_rvv10_gap_without_spin_orbit_coupling_eV": 1.93, "spin_orbit_coupling_included": true, "bare_ionisation_energy_eV": 7.4, "bare_electron_affinity_eV": 4.27}, "film": {"formula": "NiB", "space_group": "Cmcm", "lattice_lengths_A": [2.908, 7.304, 2.959], "face": "(111)", "cells_in_the_ending": 1, "outer_planes_before_relaxing": "NiB, NiB at 0.6 Å, NiB at 2.1 Å, NiB at 2.6 Å", "on_the_relaxed_bare_face": "each element's outermost atom lies at a depth of 0.0 Å for B and 0.2 Å for Ni", "note": "The lattice lengths are the unstrained crystal's, and the bare levels the strained film's.", "bare_work_function_eV": 5.4}, "fit": "4 cells of NiB(111) on 1 of SrAu₂O₄(100), with [3-1-2] along [010], in 63.0 Å² and 180 atoms; the film is strained by +4.7% and −4.5% in the plane and −0.3% along its normal", "values": {"electron_barrier_eV": 1.58, "hole_barrier_eV": 1.54, "work_of_separation_J_per_m2": 4.14, "shortest_distance_across_A": 1.29, "interface_dipole_eV": -0.45}, "standard_errors": {}, "definitions": {"electron_barrier_eV": "The substrate's conduction edge less the Fermi level.", "hole_barrier_eV": "The Fermi level less the substrate's valence edge.", "work_of_separation_J_per_m2": "The energy to part the interface into two relaxed slabs, with the film still strained.", "shortest_distance_across_A": "The shortest distance between an atom of the substrate and one of the film.", "interface_dipole_eV": "How far joining raises the film's levels against the substrate's, from where a common vacuum level puts them."}, "search": ["the learned potential PET-MAD, with D3's dispersion, relaxed 32 placings, and has a work of separation of 4.26 J/m² for this one", "SrAu₂O₄ ends, before relaxing and in one cell of its face, in AuO, O at 0.4 Å, O₂ at 0.8 Å, Sr₂Au₂ at 1.7 Å (the cut goes through a plane of Au₂O₂, and leaves it partly filled, with AuO)", "NiB ends, before relaxing and in one cell of its face, in NiB, NiB at 0.6 Å, NiB at 2.1 Å, NiB at 2.6 Å"], "other_endings": [], "bonding": "shortest distance across 1.29 Å (B–O, the film's atom first); contacts within 1.17 times their covalent radii and 0.7 Å of both atoms' shortest: B–O 6.3 per nm² at 1.29–1.32 Å, Ni–O 3.2 per nm² at 1.97–2.00 Å, B–Au 1.6 per nm² at 2.19 Å, Ni–Au 4.8 per nm² at 2.50–2.72 Å", "structure": {"cell_A": [[6.176, 0.0, 0.0], [0.0, 10.201, 0.0], [0.0, 0.0, 44.8]], "symbols": "O Au O O O Sr Sr Au Au O O O O Au Au O O O O Sr Sr Au Au O O O O Au Au O O O O Sr Sr Au Au O O O O Au Au O O O O Sr Sr Au Au O O O O Au Au O O O O Sr Sr Au Au O O O O Au Au O O O O Sr Sr Au Au O O O Au O B Ni Ni B B Ni Ni B B Ni Ni B B Ni Ni B B Ni Ni B B Ni Ni B B Ni Ni B B Ni Ni B B Ni Ni B B Ni Ni B B Ni Ni B B Ni Ni B B Ni Ni B B Ni Ni B B Ni Ni B B Ni Ni B B Ni Ni B B Ni Ni B B Ni Ni B B Ni Ni B B Ni Ni B B Ni Ni B B Ni Ni B B Ni Ni B", "substrate_atoms": 84, "positions_from_the_learned_potential_A": [[0.91, 8.0, 7.19], [6.03, 6.37, 7.42], [5.31, 4.56, 7.63], [4.33, 7.29, 7.84], [1.25, 0.52, 8.18], [6.11, 2.44, 8.8], [3.26, 5.22, 8.88], [1.55, 8.92, 8.83], [4.58, 8.95, 8.87], [4.75, 0.52, 9.76], [1.83, 7.11, 9.74], [1.0, 4.58, 10.13], [3.99, 3.06, 10.15], [3.02, 1.29, 10.35], [0.08, 6.35, 10.38], [5.34, 8.12, 10.63], [2.16, 9.7, 10.59], [1.28, 2.07, 10.98], [4.49, 5.6, 11.01], [3.09, 7.67, 11.92], [0.0, 0.02, 11.9], [4.64, 3.82, 11.9], [1.55, 3.82, 11.9], [1.75, 5.6, 12.83], [4.84, 2.05, 12.83], [4.01, 9.7, 13.25], [0.92, 8.15, 13.25], [0.0, 6.38, 13.45], [3.09, 1.28, 13.45], [2.17, 3.05, 13.66], [5.25, 4.6, 13.66], [4.43, 7.15, 14.08], [1.34, 0.5, 14.08], [0.0, 2.55, 15.0], [3.09, 5.1, 15.0], [1.54, 8.93, 15.0], [4.63, 8.93, 15.0], [4.84, 0.5, 15.92], [1.75, 7.15, 15.92], [0.92, 4.6, 16.34], [4.01, 3.05, 16.34], [3.09, 1.28, 16.54], [0.0, 6.38, 16.54], [5.25, 8.15, 16.75], [2.17, 9.7, 16.75], [1.34, 2.05, 17.16], [4.43, 5.6, 17.16], [3.09, 7.65, 18.09], [0.0, 0.0, 18.09], [4.63, 3.83, 18.09], [1.54, 3.83, 18.09], [1.75, 5.6, 19.01], [4.84, 2.05, 19.01], [4.01, 9.7, 19.43], [0.92, 8.15, 19.43], [0.0, 6.38, 19.63], [3.09, 1.28, 19.63], [2.17, 3.05, 19.83], [5.25, 4.6, 19.83], [4.43, 7.15, 20.24], [1.34, 0.5, 20.27], [0.04, 2.6, 21.3], [3.07, 5.04, 21.17], [1.56, 8.92, 21.15], [4.66, 8.94, 21.15], [4.92, 0.5, 22.05], [1.76, 7.13, 22.04], [0.9, 4.65, 22.63], [4.01, 2.99, 22.51], [3.16, 1.21, 22.76], [0.0, 6.42, 22.71], [5.28, 8.2, 22.91], [2.19, 9.64, 22.91], [1.54, 1.88, 23.66], [4.38, 5.75, 23.21], [3.08, 7.65, 24.06], [0.02, 10.14, 24.2], [4.06, 4.03, 24.37], [0.82, 4.32, 24.71], [0.72, 8.03, 25.7], [5.58, 1.86, 25.67], [3.82, 9.67, 25.36], [2.5, 2.28, 25.6], [3.07, 6.14, 26.11], [0.07, 6.88, 37.61], [1.94, 7.78, 37.43], [4.38, 7.81, 37.12], [0.08, 8.61, 37.19], [4.38, 6.18, 35.75], [0.1, 7.0, 35.5], [2.56, 7.02, 35.11], [4.42, 7.85, 35.0], [5.65, 7.97, 33.72], [4.45, 6.22, 33.6], [3.81, 8.86, 33.16], [2.61, 7.11, 33.01], [3.81, 7.21, 31.74], [5.7, 8.02, 31.59], [5.07, 5.54, 31.15], [3.86, 8.91, 31.06], [5.11, 9.02, 29.8], [3.87, 7.27, 29.66], [0.15, 7.32, 29.23], [5.1, 5.6, 28.98], [3.3, 8.34, 27.81], [5.16, 9.1, 27.78], [4.59, 6.68, 27.36], [0.23, 7.34, 26.7], [0.07, 1.78, 37.61], [1.94, 2.68, 37.43], [4.38, 2.71, 37.12], [0.08, 3.51, 37.19], [4.38, 1.08, 35.75], [0.1, 1.9, 35.5], [2.56, 1.92, 35.11], [4.42, 2.75, 35.0], [5.65, 2.87, 33.72], [4.45, 1.12, 33.6], [3.81, 3.76, 33.16], [2.61, 2.01, 33.01], [3.81, 2.11, 31.74], [5.7, 2.92, 31.59], [5.06, 0.47, 31.17], [3.86, 3.8, 31.01], [5.07, 3.92, 29.71], [3.85, 2.2, 29.59], [0.13, 2.25, 29.2], [5.1, 0.56, 29.03], [3.18, 3.05, 27.55], [4.93, 4.09, 27.53], [4.57, 1.46, 27.33], [6.11, 2.97, 26.09], [3.16, 9.43, 37.61], [5.03, 0.13, 37.43], [1.3, 0.16, 37.12], [3.17, 0.96, 37.19], [1.29, 8.73, 35.75], [3.19, 9.55, 35.5], [5.65, 9.57, 35.11], [1.33, 0.2, 35.0], [2.56, 0.32, 33.72], [1.36, 8.77, 33.6], [0.72, 1.21, 33.16], [5.69, 9.66, 33.01], [0.72, 9.76, 31.74], [2.61, 0.37, 31.59], [1.97, 8.09, 31.18], [0.76, 1.28, 31.05], [1.99, 1.39, 29.82], [0.79, 9.84, 29.66], [3.27, 9.86, 29.33], [2.04, 8.18, 29.05], [0.23, 0.53, 27.79], [2.05, 1.27, 27.87], [1.47, 9.13, 27.34], [3.4, 9.63, 26.57], [3.16, 4.33, 37.61], [5.03, 5.23, 37.43], [1.3, 5.26, 37.12], [3.17, 6.06, 37.19], [1.29, 3.63, 35.75], [3.19, 4.45, 35.5], [5.65, 4.47, 35.11], [1.33, 5.3, 35.0], [2.56, 5.42, 33.72], [1.36, 3.67, 33.6], [0.72, 6.31, 33.16], [5.69, 4.56, 33.01], [0.72, 4.66, 31.74], [2.61, 5.47, 31.59], [1.98, 3.03, 31.14], [0.77, 6.35, 31.03], [2.0, 6.46, 29.77], [0.76, 4.76, 29.57], [3.21, 4.73, 29.21], [1.99, 3.07, 28.94], [0.2, 5.73, 27.59], [2.06, 6.57, 27.78], [1.2, 3.96, 27.27], [3.77, 5.01, 26.13]], "relaxed_positions_A": [[0.91, 8.0, 7.19], [6.03, 6.37, 7.42], [5.31, 4.56, 7.63], [4.33, 7.29, 7.84], [1.25, 0.52, 8.18], [6.11, 2.44, 8.8], [3.26, 5.22, 8.88], [1.55, 8.92, 8.83], [4.58, 8.95, 8.87], [4.75, 0.52, 9.76], [1.83, 7.11, 9.74], [1.0, 4.58, 10.13], [3.99, 3.06, 10.15], [3.02, 1.29, 10.35], [0.08, 6.35, 10.38], [5.34, 8.12, 10.63], [2.16, 9.7, 10.59], [1.28, 2.07, 10.98], [4.49, 5.6, 11.01], [3.09, 7.67, 11.92], [0.0, 0.02, 11.9], [4.64, 3.82, 11.9], [1.55, 3.82, 11.9], [1.75, 5.6, 12.83], [4.84, 2.05, 12.83], [4.01, 9.7, 13.25], [0.92, 8.15, 13.25], [0.0, 6.38, 13.45], [3.09, 1.28, 13.45], [2.17, 3.05, 13.66], [5.25, 4.6, 13.66], [4.43, 7.15, 14.08], [1.34, 0.5, 14.08], [0.0, 2.55, 15.0], [3.09, 5.1, 15.0], [1.54, 8.93, 15.0], [4.63, 8.93, 15.0], [4.84, 0.5, 15.92], [1.75, 7.15, 15.92], [0.92, 4.6, 16.34], [4.01, 3.05, 16.34], [3.09, 1.28, 16.54], [0.0, 6.38, 16.54], [5.25, 8.15, 16.75], [2.17, 9.7, 16.75], [1.34, 2.05, 17.16], [4.43, 5.6, 17.16], [3.09, 7.65, 18.09], [0.0, 0.0, 18.09], [4.63, 3.83, 18.09], [1.54, 3.83, 18.09], [1.75, 5.6, 19.01], [4.84, 2.05, 19.01], [4.01, 9.7, 19.43], [0.92, 8.15, 19.43], [0.0, 6.38, 19.63], [3.09, 1.28, 19.63], [2.17, 3.05, 19.83], [5.25, 4.6, 19.83], [4.43, 7.15, 20.24], [1.35, 0.51, 20.27], [0.03, 2.59, 21.27], [3.08, 5.03, 21.17], [1.56, 8.92, 21.15], [4.67, 8.94, 21.14], [4.92, 0.51, 22.03], [1.75, 7.13, 22.02], [0.93, 4.65, 22.67], [4.05, 2.98, 22.59], [3.18, 1.21, 22.77], [0.0, 6.41, 22.7], [5.29, 8.19, 22.88], [2.19, 9.65, 22.9], [1.59, 1.87, 23.73], [4.39, 5.73, 23.2], [3.09, 7.64, 24.01], [0.03, 10.12, 24.18], [4.08, 4.03, 24.43], [0.85, 4.26, 24.71], [0.7, 8.01, 25.67], [5.6, 1.83, 25.68], [3.85, 9.6, 25.33], [2.54, 2.24, 25.66], [3.05, 6.21, 26.08], [0.07, 6.9, 37.64], [1.94, 7.8, 37.45], [4.39, 7.83, 37.15], [0.08, 8.63, 37.22], [4.38, 6.2, 35.78], [0.1, 7.02, 35.53], [2.56, 7.04, 35.14], [4.42, 7.87, 35.03], [5.65, 7.98, 33.75], [4.45, 6.24, 33.63], [3.81, 8.87, 33.19], [2.61, 7.13, 33.04], [3.81, 7.23, 31.77], [5.7, 8.04, 31.62], [5.06, 5.55, 31.17], [3.86, 8.91, 31.09], [5.11, 9.03, 29.82], [3.87, 7.28, 29.65], [0.16, 7.35, 29.25], [5.12, 5.58, 28.96], [3.31, 8.35, 27.84], [5.17, 9.09, 27.81], [4.61, 6.68, 27.35], [0.26, 7.33, 26.71], [0.07, 1.8, 37.64], [1.94, 2.7, 37.45], [4.39, 2.72, 37.15], [0.08, 3.53, 37.22], [4.38, 1.1, 35.78], [0.1, 1.92, 35.53], [2.56, 1.94, 35.14], [4.42, 2.77, 35.03], [5.65, 2.88, 33.75], [4.45, 1.14, 33.63], [3.81, 3.77, 33.19], [2.61, 2.03, 33.04], [3.81, 2.13, 31.77], [5.7, 2.94, 31.62], [5.06, 0.48, 31.2], [3.86, 3.82, 31.03], [5.07, 3.92, 29.69], [3.86, 2.2, 29.6], [0.13, 2.26, 29.22], [5.1, 0.56, 29.05], [3.15, 3.04, 27.61], [4.87, 4.09, 27.45], [4.59, 1.44, 27.32], [6.03, 2.99, 26.06], [3.16, 9.45, 37.64], [5.03, 0.15, 37.45], [1.3, 0.17, 37.15], [3.17, 0.98, 37.22], [1.29, 8.75, 35.78], [3.19, 9.57, 35.53], [5.65, 9.59, 35.14], [1.33, 0.22, 35.03], [2.56, 0.33, 33.75], [1.36, 8.79, 33.63], [0.73, 1.22, 33.19], [5.7, 9.68, 33.04], [0.73, 9.78, 31.77], [2.61, 0.39, 31.62], [1.97, 8.11, 31.21], [0.75, 1.3, 31.08], [1.99, 1.41, 29.86], [0.81, 9.85, 29.66], [3.28, 9.88, 29.37], [2.04, 8.2, 29.06], [0.24, 0.52, 27.8], [2.05, 1.25, 27.91], [1.46, 9.12, 27.33], [3.46, 9.54, 26.56], [3.16, 4.35, 37.64], [5.03, 5.25, 37.45], [1.3, 5.28, 37.15], [3.17, 6.08, 37.22], [1.29, 3.65, 35.78], [3.19, 4.47, 35.53], [5.65, 4.49, 35.14], [1.33, 5.32, 35.03], [2.56, 5.43, 33.75], [1.36, 3.69, 33.63], [0.73, 6.32, 33.19], [5.7, 4.58, 33.04], [0.73, 4.68, 31.77], [2.61, 5.49, 31.62], [1.97, 3.05, 31.17], [0.76, 6.36, 31.04], [2.0, 6.46, 29.78], [0.77, 4.76, 29.58], [3.21, 4.74, 29.22], [1.98, 3.06, 28.97], [0.21, 5.73, 27.6], [2.07, 6.57, 27.78], [1.16, 3.93, 27.29], [3.78, 5.12, 26.1]], "largest_force_eV_per_A": 0.04}, "notes_on_the_results": {"warnings": ["Alone, the slab of SrAu₂O₄ has states deep in its gap, as a face that isn't fully reconstructed does. Its bare levels, the dipole and the work may therefore be far from a real surface's, and so may the line-up where the crystals hardly bond.", "The joined cell has rearranged, moving an atom of O in SrAu₂O₄ by 3.3 Å and an atom of B in NiB by 1.3 Å, and another search could end elsewhere.", "The crystals have begun to react or mix, and the values include that. These atoms have lost at least half of their shortest bonds to their own crystal, and are bonded to the other: 2 Au of SrAu₂O₄ (from O to B), 4 O of SrAu₂O₄ (from Au to B) and 1 B of NiB (from B to Au)."]}, "run_times": ["structure search with the learned potential PET-MAD and D3 (180 atoms): 607 s on 16 vCPUs (AMD EPYC).", "r²SCAN+rVV10 potentials and edges of a bulk crystal in our DFT code (14 atoms): 7 s on 16 vCPUs (AMD EPYC).", "HSE06 band edges of a bulk crystal in our DFT code (14 atoms): 14 s on 16 vCPUs (AMD EPYC).", "r²SCAN+rVV10 relaxation of a slab in our DFT code, 3 runs (84 to 180 atoms): 118 to 608 s each on 16 vCPUs (Intel Xeon).", "r²SCAN+rVV10 single point of a slab in our DFT code (180 atoms): 386 s on 60 vCPUs (Intel Xeon).", "r²SCAN+rVV10 single point of a slab in our DFT code, 2 runs (84 to 96 atoms): 134 to 200 s each on 16 vCPUs (Intel Xeon)."]}